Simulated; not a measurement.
{"formula": "Ga4AlSb5", "space_group": "R3m", "property": "Seebeck coefficient against doping and temperature", "of": {"carriers": "electrons"}, "method": {"name": "Boltzmann equation at a constant relaxation time, on r²SCAN's bands with spin–orbit coupling and without rVV10", "program": "The DFT code and BoltzTraP2 26.3.1", "known_error": "In our tests on 18 doped crystals with gaps under 1 eV in r²SCAN, it missed 76 measured coefficients by 24 μV/K in the median, and nine in ten by under 100. Our checks add no k-points between the lines that a note describes, so a value can occasionally be off by several times what they show, above all where many bands cross near an edge, as in a supercell."}, "notes": ["The undoped values hang on the gap, and the coefficient above all on the assumption that electrons and holes have the same relaxation time. At 300 K they hold only for a perfect crystal, since a real one's defects can outnumber so few carriers.", "Each mass is that of one parabolic band with as many electrons and the same conductivity or Seebeck coefficient. Those are of the electrons alone, and count the undoped crystal's own among them.", "The values without an axis are for grains of all orientations side by side.", "While one sign of carrier conducts, the coefficient depends on how the relaxation time changes with energy, and not on its length. The second set of values has scattering in proportion to the density of states, which in doped crystals missed measurements by more, nearly always falling short, and sometimes had the wrong sign.", "Doping only moves the Fermi level in the static crystal's bands, which is crude at 10²¹ per cm³. Phonon drag and polarons are left out, and whether the crystal can be so doped or so heated isn't calculated.", "The remaining notes are on the crystal's structure and ground state.", "Without spin–orbit coupling, a narrow gap in r²SCAN+rVV10 of a compound of Sb, Te, Hg or Tl can be too wide as well as too narrow.", "With spin–orbit coupling a gap in r²SCAN+rVV10 is usually too narrow, so it needn't be nearer the real one than the gap without."], "caution": "Some of these results are doubtful; see the notes after them.", "structure": {"cell": {"a": 4.325, "c": 52.961}, "sites": [["Ga", "3a", 0, 0, 0], ["Ga", "3a", 0, 0, 0.2004], ["Ga", "3a", 0, 0, 0.3998], ["Ga", "3a", 0, 0, 0.6002], ["Al", "3a", 0, 0, 0.8], ["Sb", "3a", 0, 0, 0.0499], ["Sb", "3a", 0, 0, 0.2503], ["Sb", "3a", 0, 0, 0.4498], ["Sb", "3a", 0, 0, 0.6501], ["Sb", "3a", 0, 0, 0.8504]], "relaxed_in": "r²SCAN+rVV10", "starting_structure": "a guess, made by putting other elements into another crystal's structure, and relaxing or resizing it with learned potentials"}, "values": {"net_doping_per_cm3": [1e+18, 1e+19, 1e+20, 1e+21], "seebeck_coefficient_microvolt_per_K": {"300 K": [-140, -134, -79, null], "600 K": [-357, -247, -139, null], "900 K": [-308, -330, -190, null]}, "seebeck_coefficient_with_scattering_by_density_of_states_microvolt_per_K": {"300 K": [-55, 53, -30, null], "600 K": [-168, -18, -8, null], "900 K": [-212, -97, -10, null]}, "seebeck_coefficient_by_axis_microvolt_per_K": {"a": {"300 K": [-149, -133, -73, null], "600 K": [-360, -242, -134, null], "900 K": [-317, -326, -187, null]}, "c": {"300 K": [-114, -137, -97, null], "600 K": [-346, -266, -155, null], "900 K": [-278, -342, -196, null]}}, "conductivity_over_relaxation_time_1e18_per_ohm_m_s": {"300 K": [0.47, 2.5, 18, null], "600 K": [0.28, 2.2, 17, null], "900 K": [0.43, 1.9, 15, null]}, "conductivity_over_relaxation_time_by_axis_1e18_per_ohm_m_s": {"a": {"300 K": [0.53, 3.2, 20, null], "600 K": [0.33, 2.6, 19, null], "900 K": [0.49, 2.1, 17, null]}, "c": {"300 K": [0.35, 1.1, 13, null], "600 K": [0.19, 1.3, 12, null], "900 K": [0.31, 1.3, 11, null]}}, "undoped_seebeck_coefficient_microvolt_per_K": {"300 K": -508, "600 K": -271, "900 K": -212}, "undoped_seebeck_coefficient_with_scattering_by_density_of_states_microvolt_per_K": {"300 K": -677, "600 K": -337, "900 K": -230}, "undoped_seebeck_coefficient_by_axis_microvolt_per_K": {"a": {"300 K": -518, "600 K": -294, "900 K": -229}, "c": {"300 K": -481, "600 K": -202, "900 K": -162}}, "undoped_conductivity_over_relaxation_time_1e18_per_ohm_m_s": {"300 K": 0.00029, "600 K": 0.042, "900 K": 0.34}, "undoped_conductivity_over_relaxation_time_by_axis_1e18_per_ohm_m_s": {"a": {"300 K": 0.00031, "600 K": 0.048, "900 K": 0.39}, "c": {"300 K": 0.00024, "600 K": 0.031, "900 K": 0.26}}, "undoped_carriers_of_each_sign_per_cm3": {"300 K": 420000000000000.0, "600 K": 1.1e+17, "900 K": 1.3e+18}, "fermi_level_above_the_conduction_band_bottom_eV": {"300 K": [0.07, 0.18, 0.31, null], "600 K": [-0.02, 0.11, 0.28, null], "900 K": [-0.1, 0.03, 0.24, null]}, "conductivity_mass_in_electron_masses": {"300 K": [0.06, 0.11, 0.16, null], "600 K": [0.1, 0.13, 0.17, null], "900 K": [0.15, 0.16, 0.18, null]}, "seebeck_mass_in_electron_masses": {"300 K": [0.056, 0.24, 0.59, null], "600 K": [0.18, 0.33, 0.59, null], "900 K": [0.4, 0.46, 0.63, null]}, "highest_power_factor_over_relaxation_time_1e10_W_per_m_K2_s": {"300 K": 11, "600 K": 33, "900 K": 68}, "doping_at_that_power_factor_per_cm3": {"300 K": 7e+19, "600 K": 1e+20, "900 K": 6e+20}, "seebeck_coefficient_at_that_power_factor_microvolt_per_K": {"300 K": -92, "600 K": -121, "900 K": -98}, "with_a_coefficient_of_at_least_100_microvolt_per_K": {"highest_power_factor_over_relaxation_time_1e10_W_per_m_K2_s": {"300 K": 11, "900 K": 68}, "doping_at_that_power_factor_per_cm3": {"300 K": 6e+19, "900 K": 6e+20}, "seebeck_coefficient_at_that_power_factor_microvolt_per_K": {"300 K": -101, "900 K": -100}}, "gap_of_these_bands_eV": 0.41}, "ground_state": {"method": "r²SCAN+rVV10", "program": "dft", "energy_above_hull_meV_per_atom": 1, "magnetic_order": "none"}, "notes_on_the_results": {"notes": ["The undoped crystal's own electrons and holes change the coefficient by 10 μV/K or more up to 10¹⁸ per cm³ at 900 K, and the second set's often at heavier doping and lower temperature too. Those values hang on the gap, and on giving electrons and holes the same relaxation time. r²SCAN usually makes a gap too narrow. HSE06 gives these bands a gap of 0.76 eV.", "The bands have a gap of 0.41 eV, against a gap of 0.62 eV without spin–orbit coupling.", "The sums count the calculated bands' states within 1.2 eV of the band edges, with BoltzTraP2's limit on the Fermi function's argument (fd._FD_XMAX) set to 60. For the second set, our script finds the mean squared velocity at each energy in bins of 0.005 meV, on up to eight randomly shifted k-meshes.", "BoltzTraP2 interpolated the bands from 860 k-points that symmetry leaves distinct, and misses further points near the edges by about 1 meV. The crystal's lattice planes lie up to 17.7 Å apart, so each k-point near a band edge was put on a line of 16 across the zone, at right angles to those planes. As a check, the sums were repeated with lines of half as many, and with a Fourier series that is smoother from one line to the next, each time with other random shifts. That changes the given tables of Seebeck coefficients and conductivities by 2% or less, with a coefficient's size taken as at least 86 μV/K and at most 500.", "A null Seebeck coefficient at one doping is where the Fermi level would lie over 0.5 eV beyond the gap, which wasn't calculated.", "The highest power factor is sought among the dopings of 10¹⁷ to 10²¹ per cm³ that give the coefficient the carriers' own sign, and leave the Fermi level within 0.5 eV of the gap. At 900 K it is still rising at one of those limits. At 300 and 900 K its coefficient is under 100 μV/K in size, so the carriers' own conduction of heat would leave a poor thermoelectric."]}, "run_times": {"this_property": ["r²SCAN single point, 2 runs (10 atoms): 9 s (49 k-points) and 15 s (169 k-points) on 4 vCPUs (AMD EPYC).", "r²SCAN single point with band energies, 2 runs (10 atoms, 100 k-points): 14 s (bands at 7 k-points) and 27 s (bands at 55 k-points) on 4 vCPUs (AMD EPYC).", "r²SCAN+SOC single point with band energies, 7 runs (10 atoms, 100 k-points): from 20 s (bands at 20 k-points) to 3.6 min (bands at 244 k-points) on 16 vCPUs, summing to 11 min.", "BoltzTraP2, band interpolation and Boltzmann transport, 3 runs (10 atoms, 26 bands): from 45 s to 56 s (both of those: 860 irreducible k-points) on 4 vCPUs (AMD EPYC), summing to 2.5 min.", "Together these used 3.2 vCPU-hours."]}}